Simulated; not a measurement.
{"formula": "Fr3GeS3", "space_group": "C2/m", "property": "band gap", "method": {"name": "HSE06, without phonons or spin–orbit coupling, but for the values that name the coupling", "program": "dft", "known_error": "In our tests on 150 semiconductors to which it gave 1 to 4 eV, HSE06 missed the measured gap by 0.3 eV on average, and was up to about 1 eV too narrow in ionic ones."}, "notes": ["HSE06's band edges were sought on its k-mesh, at points where the ground state's bands lie at or near their edges, and where its own levels pointed to a narrower gap. So a place that symmetry doesn't fix is usually taken from those bands, and is only rough.", "The change that spin–orbit coupling makes to the gap is from HSE06 made self-consistent with it.", "Coordinates of k are in the reciprocal axes of the conventional cell.", "The remaining notes are on the crystal's structure and ground state.", "Nearly all the compounds of Fr from which the hull is built are copies of like elements' compounds, so a missing competing phase is likelier than usual."], "values": {"band_gap_eV": 2.87, "gap_type": "indirect", "valence_top_at": "near k = (0.26, 1, −0.05)", "conduction_bottom_at": "near k = (0.22, 0, 0.31)", "least_direct_gap_eV": 3.06, "least_direct_gap_at": "near k = (0.35, 0, 0.25)", "band_gap_with_spin_orbit_eV": 2.85, "least_direct_gap_with_spin_orbit_eV": 3.04}, "structure": {"cell": {"a": 9.44, "b": 13.577, "c": 8.731, "beta": 114.89}, "sites": [["Fr", "4e", 0.25, 0.25, 0], ["Fr", "4h", 0, 0.1722, 0.5], ["Fr", "4i", 0.27, 0, 0.3139], ["Ge", "4i", 0.3898, 0, 0.8521], ["S", "4i", 0.1553, 0, 0.8595], ["S", "8j", 0.0904, 0.3656, 0.2866]], "relaxed_in": "r²SCAN+rVV10", "starting_structure": "a guess, made by putting other elements into another crystal's structure, with its cell estimated from like compounds, by learned potentials and a fit to DFT's volumes"}, "ground_state": {"method": "r²SCAN+rVV10", "program": "dft", "energy_above_hull_meV_per_atom": 0, "band_gap_eV": 2.29, "band_gap_with_spin_orbit_eV": 2.28, "magnetic_order": "none"}, "run_times": {"this_property": ["HSE06 single point with band energies, 2 runs (14 atoms): 21 s (8 k-points, bands at 3 k-points) and 40 s (20 k-points, bands at 6 k-points) on 32 vCPUs (Intel Xeon).", "HSE06+SOC single point with band energies (14 atoms, 8 k-points, bands at 3 k-points): 48 min on 32 vCPUs (Intel Xeon).", "Together these used 26 vCPU-hours."]}}